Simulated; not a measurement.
{"series": "Wet etching of GeH₂(GeH₃)–GeH₃ by OH⁻", "what_changes": "the number of explicit waters", "about": "These values are gathered from the members' own records, and the series may have further members that aren't given here. A pair of members is compared in the methods that have both. The methods disagree on it if two put it in opposite orders, each by more than any stated margin, and it's otherwise too close to tell if one is within that margin. Signs are counted likewise. A percentage is null where the mean size is within the margin. Agreement between methods doesn't show that they're right.", "quantities": [{"quantity": "the free-energy barrier at 25 °C, in kJ/mol, as the largest rise from the separate reactants, their complex or an intermediate", "methods_and_checks": ["Each cluster is a free molecule, whose name gives the bond that breaks after a dash, or as atoms 1 and 2 of its SMILES, and one step's rate isn't a film's etch rate. The functionals' values are def2-TZVPD single points by PySCF 2.15.1, in SMD water unless another continuum is named, on B3LYP-D4's structures, which a learned potential proposed, and with B3LYP-D4's vibrations. Any CCSD(T) is Psi4 1.11's DLPNO, with MP2's correction to the basis limit and ωB97M-V's solvation. The separate reactants are the cluster alone, and the etchant with its waters, each at 1 mol/L but for water, which is pure. Every method's barrier is along the path whose top is the lowest found by ωB97M-V, though it may start from a minimum beside that path, and every method's highest free energy is on that same path, which needn't be the lowest by the other methods. These calculations missed their check against measurements. ωB97M-V's barriers are 13 kJ/mol (17%) off on average for molecules in water, and order 49 of 53 clearly different pairs rightly, but its differences are about as far off as the measured ones are large. Against films' etch rates it's 27 kJ/mol (30%) off for Si, Ge and their compounds, and 44 (54%) too low for metals' oxides. It orders only 24 of 35 clear pairs of films rightly, and wrongly makes nitride faster than silica in dilute HF, and Ge slower than Si in H₂O₂.", {"for": ["no further water molecules", "1 further water molecule"], "about": "The continuum alone hydrates a small ion too weakly, so with few waters the separate reactants lie too high, by tens of kJ/mol where there are none, and the levels above them are too low. The barrier can still be much higher, with so little water to carry a proton or hydrate the group that leaves."}, "Water's own path also runs in such a bath, so a barrier above water's doesn't mean that this etchant slows the step."], "members": [{"member": "no further water molecules", "note": "Associative.", "ωB97M-V": 72.3, "PBE0-D3(BJ)": 66.1, "r²SCAN-D4": 57.2, "LC-ωPBE-D3(BJ)": 87.6, "CCSD(T)": 80.7, "ωB97M-V in C-PCM": 50.7}, {"member": "1 further water molecule", "note": "Direct.", "ωB97M-V": 91.3, "PBE0-D3(BJ)": 87.5, "r²SCAN-D4": 74.2, "LC-ωPBE-D3(BJ)": 98.6, "ωB97M-V in C-PCM": 73.2}, {"member": "2 further water molecules", "note": "Direct.", "ωB97M-V": 96.9, "PBE0-D3(BJ)": 94.1, "r²SCAN-D4": 83.7, "LC-ωPBE-D3(BJ)": 104.0, "ωB97M-V in C-PCM": 81.0}, {"member": "3 further water molecules", "note": "Direct. Its record lists a doubt.", "ωB97M-V": 110.6, "PBE0-D3(BJ)": 107.4, "r²SCAN-D4": 94.8, "LC-ωPBE-D3(BJ)": 120.1, "CCSD(T)": 112.3, "ωB97M-V in C-PCM": 101.6}, {"member": "4 further water molecules", "note": "Direct.", "ωB97M-V": 115.7, "PBE0-D3(BJ)": 109.4, "r²SCAN-D4": 104.1, "LC-ωPBE-D3(BJ)": 124.2, "ωB97M-V in C-PCM": 103.8}, {"member": "6 further water molecules", "note": "Direct.", "ωB97M-V": 115.7, "PBE0-D3(BJ)": 109.0, "r²SCAN-D4": 103.8, "LC-ωPBE-D3(BJ)": 126.6, "ωB97M-V in C-PCM": 110.4}], "agreement": {"margin": 4.0, "all methods": {"on_each_member's_sign": {"agree": 6, "disagree": 0}, "on_each_pair's_order": {"agree": 12, "disagree": 0, "too_close_to_tell": 3}}, "PBE0-D3(BJ) against ωB97M-V": {"on_each_member's_sign": {"agree": 6, "disagree": 0}, "on_each_pair's_order": {"agree": 12, "disagree": 0, "too_close_to_tell": 3}, "mean_difference": -4.83, "mean_absolute_difference_as_percent_of_the_mean_size": 4.8, "mean_absolute_difference_in_changes_between_members_as_percent_of_their_mean_size": 10.3}, "r²SCAN-D4 against ωB97M-V": {"on_each_member's_sign": {"agree": 6, "disagree": 0}, "on_each_pair's_order": {"agree": 14, "disagree": 0, "too_close_to_tell": 1}, "mean_difference": -14.1, "mean_absolute_difference_as_percent_of_the_mean_size": 14.1, "mean_absolute_difference_in_changes_between_members_as_percent_of_their_mean_size": 13.5}, "LC-ωPBE-D3(BJ) against ωB97M-V": {"on_each_member's_sign": {"agree": 6, "disagree": 0}, "on_each_pair's_order": {"agree": 14, "disagree": 0, "too_close_to_tell": 1}, "mean_difference": 9.77, "mean_absolute_difference_as_percent_of_the_mean_size": 9.7, "mean_absolute_difference_in_changes_between_members_as_percent_of_their_mean_size": 17.4}, "ωB97M-V in C-PCM against ωB97M-V": {"on_each_member's_sign": {"agree": 6, "disagree": 0}, "on_each_pair's_order": {"agree": 13, "disagree": 0, "too_close_to_tell": 2}, "mean_difference": -13.6, "mean_absolute_difference_as_percent_of_the_mean_size": 13.6, "mean_absolute_difference_in_changes_between_members_as_percent_of_their_mean_size": 37.1}, "CCSD(T) against ωB97M-V": {"on_each_member's_sign": {"agree": 2, "disagree": 0}, "on_each_pair's_order": {"agree": 1, "disagree": 0}, "mean_difference": 5.05, "mean_absolute_difference_as_percent_of_the_mean_size": 5.5, "mean_absolute_difference_in_changes_between_members_as_percent_of_their_mean_size": 17.5}}}, {"quantity": "the path's highest free energy above the separate reactants at 25 °C, in kJ/mol", "methods_and_checks": ["Each cluster is a free molecule, whose name gives the bond that breaks after a dash, or as atoms 1 and 2 of its SMILES, and one step's rate isn't a film's etch rate. The functionals' values are def2-TZVPD single points by PySCF 2.15.1, in SMD water unless another continuum is named, on B3LYP-D4's structures, which a learned potential proposed, and with B3LYP-D4's vibrations. Any CCSD(T) is Psi4 1.11's DLPNO, with MP2's correction to the basis limit and ωB97M-V's solvation. The separate reactants are the cluster alone, and the etchant with its waters, each at 1 mol/L but for water, which is pure. Every method's barrier is along the path whose top is the lowest found by ωB97M-V, though it may start from a minimum beside that path, and every method's highest free energy is on that same path, which needn't be the lowest by the other methods. These calculations missed their check against measurements. ωB97M-V's barriers are 13 kJ/mol (17%) off on average for molecules in water, and order 49 of 53 clearly different pairs rightly, but its differences are about as far off as the measured ones are large. Against films' etch rates it's 27 kJ/mol (30%) off for Si, Ge and their compounds, and 44 (54%) too low for metals' oxides. It orders only 24 of 35 clear pairs of films rightly, and wrongly makes nitride faster than silica in dilute HF, and Ge slower than Si in H₂O₂.", {"for": ["no further water molecules", "1 further water molecule"], "about": "The continuum alone hydrates a small ion too weakly, so with few waters the separate reactants lie too high, by tens of kJ/mol where there are none, and the levels above them are too low. The barrier can still be much higher, with so little water to carry a proton or hydrate the group that leaves."}, "Water's own path also runs in such a bath, so a barrier above water's doesn't mean that this etchant slows the step."], "members": [{"member": "no further water molecules", "ωB97M-V": 72.3, "PBE0-D3(BJ)": 66.1, "r²SCAN-D4": 57.2, "LC-ωPBE-D3(BJ)": 87.6, "CCSD(T)": 80.7, "ωB97M-V in C-PCM": 43.2}, {"member": "1 further water molecule", "ωB97M-V": 91.3, "PBE0-D3(BJ)": 87.5, "r²SCAN-D4": 74.2, "LC-ωPBE-D3(BJ)": 98.6, "ωB97M-V in C-PCM": 73.2}, {"member": "2 further water molecules", "ωB97M-V": 96.9, "PBE0-D3(BJ)": 94.1, "r²SCAN-D4": 83.7, "LC-ωPBE-D3(BJ)": 104.0, "ωB97M-V in C-PCM": 81.0}, {"member": "3 further water molecules", "ωB97M-V": 110.6, "PBE0-D3(BJ)": 107.4, "r²SCAN-D4": 94.8, "LC-ωPBE-D3(BJ)": 120.1, "CCSD(T)": 112.3, "ωB97M-V in C-PCM": 101.6}, {"member": "4 further water molecules", "ωB97M-V": 115.7, "PBE0-D3(BJ)": 109.4, "r²SCAN-D4": 104.1, "LC-ωPBE-D3(BJ)": 124.2, "ωB97M-V in C-PCM": 103.8}, {"member": "6 further water molecules", "ωB97M-V": 115.7, "PBE0-D3(BJ)": 109.0, "r²SCAN-D4": 103.8, "LC-ωPBE-D3(BJ)": 126.6, "ωB97M-V in C-PCM": 110.4}], "agreement": {"margin": 4.0, "all methods": {"on_each_member's_sign": {"agree": 6, "disagree": 0}, "on_each_pair's_order": {"agree": 12, "disagree": 0, "too_close_to_tell": 3}}, "PBE0-D3(BJ) against ωB97M-V": {"on_each_member's_sign": {"agree": 6, "disagree": 0}, "on_each_pair's_order": {"agree": 12, "disagree": 0, "too_close_to_tell": 3}, "mean_difference": -4.83, "mean_absolute_difference_as_percent_of_the_mean_size": 4.8, "mean_absolute_difference_in_changes_between_members_as_percent_of_their_mean_size": 10.3}, "r²SCAN-D4 against ωB97M-V": {"on_each_member's_sign": {"agree": 6, "disagree": 0}, "on_each_pair's_order": {"agree": 14, "disagree": 0, "too_close_to_tell": 1}, "mean_difference": -14.1, "mean_absolute_difference_as_percent_of_the_mean_size": 14.1, "mean_absolute_difference_in_changes_between_members_as_percent_of_their_mean_size": 13.5}, "LC-ωPBE-D3(BJ) against ωB97M-V": {"on_each_member's_sign": {"agree": 6, "disagree": 0}, "on_each_pair's_order": {"agree": 14, "disagree": 0, "too_close_to_tell": 1}, "mean_difference": 9.77, "mean_absolute_difference_as_percent_of_the_mean_size": 9.7, "mean_absolute_difference_in_changes_between_members_as_percent_of_their_mean_size": 17.4}, "ωB97M-V in C-PCM against ωB97M-V": {"on_each_member's_sign": {"agree": 6, "disagree": 0}, "on_each_pair's_order": {"agree": 13, "disagree": 0, "too_close_to_tell": 2}, "mean_difference": -14.9, "mean_absolute_difference_as_percent_of_the_mean_size": 14.8, "mean_absolute_difference_in_changes_between_members_as_percent_of_their_mean_size": 49.5}, "CCSD(T) against ωB97M-V": {"on_each_member's_sign": {"agree": 2, "disagree": 0}, "on_each_pair's_order": {"agree": 1, "disagree": 0}, "mean_difference": 5.05, "mean_absolute_difference_as_percent_of_the_mean_size": 5.5, "mean_absolute_difference_in_changes_between_members_as_percent_of_their_mean_size": 17.5}}}]}